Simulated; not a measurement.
{"formula": "MgZr2Ir3", "space_group": "P4/mmm", "property": "plasma frequency and Fermi velocity", "method": {"name": "r²SCAN", "program": "The DFT code and BoltzTraP2 26.3.1", "known_error": "In our tests on 28 metals, its plasma frequencies missed the measured ones by 13% in the median and were mostly too high, most of all in the magnets Fe and FeSn, at 1.7 and 2.6 times the measured."}, "notes": ["BoltzTraP2 interpolated the bands from 1200 irreducible k-points. The sums over the Fermi surface are at 300 K, without spin–orbit coupling. The plasma frequency is Drude's, unscreened. All electrons are taken to have one mean free path λ, which isn't calculated. Correlations that make electrons heavier are left out."], "caution": "The crystal's structure or ground state is in some doubt; see the notes after the results.", "values": {"plasma_frequency_eV": 4.78, "rms_fermi_velocity_1e5_m_per_s": 5.24, "resistivity_times_mean_free_path_1e-16_ohm_m2": 13.1, "lowest_plasma_frequency_eV": 3.73, "highest_plasma_frequency_eV": 6.37, "resistivity_times_mean_free_path_along_best_axis_1e-16_ohm_m2": 7.36, "resistivity_times_mean_free_path_along_worst_axis_1e-16_ohm_m2": 21.5}, "structure": {"cell": {"a": 3.16, "c": 10.171}, "sites": [["Mg", "1a", 0, 0, 0], ["Zr", "2g", 0, 0, 0.3216], ["Ir", "1d", 0.5, 0.5, 0.5], ["Ir", "2h", 0.5, 0.5, 0.162]], "relaxed_in": "r²SCAN", "starting_structure": "a guess, made by putting other elements into a known structure and scaling its cell"}, "ground_state": {"method": "r²SCAN", "program": "dft", "energy_above_hull_meV_per_atom": 84, "magnetic_order": "none"}, "notes_on_the_results": {"notes": ["The plasma frequency is 3.73 eV in the ab plane and 6.37 along c, with a root mean square of 4.78. On their own k-mesh, these sums have 0.54 states per eV and atom at the Fermi level.", "The resistivity times λ is 21.5 × 10⁻¹⁶ Ω m² in the ab plane and 7.36 along c, with a harmonic mean of 13.1.", "The remaining notes are on the crystal's structure and ground state.", "Started from a learned potential's guess instead, DFT relaxes the crystal into another form, with space group P4/mmm and 17.00 Å³ per atom, which is 22 meV per atom lower, and which the energy above the hull doesn't count."]}, "run_times": {"this_property": ["r²SCAN single point with band energies, 5 runs (6 atoms, 486 k-points): from 11 s (bands at 84 k-points) to 24 s (bands at 320 k-points) on 4 vCPUs (AMD EPYC), summing to 96 s.", "r²SCAN single point with band energies, 2 runs (6 atoms, 486 k-points): 8 s (bands at 462 k-points) and 11 s (bands at 1,200 k-points) on 16 vCPUs (AMD EPYC).", "BoltzTraP2, band interpolation and Boltzmann transport, 4 runs (6 atoms, 8 bands): from 15 s (84 irreducible k-points) to 27 s (1,200 irreducible k-points) on 4 vCPUs (AMD EPYC), summing to 78 s.", "Together these used 17 vCPU-minutes."]}}